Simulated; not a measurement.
{"formula": "FrPtSb", "space_group": "P2_1/c", "property": "plasma frequency and Fermi velocity", "method": {"name": "r²SCAN+rVV10", "program": "The DFT code and BoltzTraP2 26.3.1", "known_error": "In our tests on 28 metals, its plasma frequencies missed the measured ones by 13% in the median and were mostly too high, most of all in the magnets Fe and FeSn, at 1.7 and 2.6 times the measured."}, "notes": ["BoltzTraP2 interpolated the bands from 391 irreducible k-points. The sums over the Fermi surface are at 300 K, without spin–orbit coupling. The plasma frequency is Drude's, unscreened. All electrons are taken to have one mean free path λ, which isn't calculated. Correlations that make electrons heavier are left out.", "The remaining notes are on the crystal's structure and ground state.", "Nearly all the compounds of Fr from which the hull is built are copies of like elements' compounds, so a missing competing phase is likelier than usual."], "caution": "Some of these results are doubtful; see the notes after them.", "structure": {"cell": {"a": 7.669, "b": 7.491, "c": 8.121, "beta": 116.12}, "sites": [["Fr", "4e", 0.1675, 0.1385, 0.3985], ["Pt", "4e", 0.4399, 0.6159, 0.3389], ["Sb", "4e", 0.3158, 0.6442, 0.5865]], "relaxed_in": "r²SCAN+rVV10", "starting_structure": "a guess, made by putting other elements into another crystal's structure, with its cell estimated from like compounds, by learned potentials and a fit to DFT's volumes"}, "values": {"plasma_frequency_eV": 1.31, "rms_fermi_velocity_1e5_m_per_s": 2.92, "resistivity_times_mean_free_path_1e-16_ohm_m2": 92.0, "lowest_plasma_frequency_eV": 0.8, "highest_plasma_frequency_eV": 1.54, "resistivity_times_mean_free_path_along_best_axis_1e-16_ohm_m2": 71.2, "resistivity_times_mean_free_path_along_worst_axis_1e-16_ohm_m2": 188}, "ground_state": {"method": "r²SCAN+rVV10", "program": "dft", "energy_above_hull_meV_per_atom": 0, "magnetic_order": "none"}, "notes_on_the_results": {"notes": ["The plasma frequency is 1.54 eV along b, 1.45 at 3° from c and 0.80 at 3° from the normal to the bc plane, with a root mean square of 1.31. On their own k-mesh, these sums have 0.27 states per eV and atom at the Fermi level.", "The resistivity times λ is 71.2 × 10⁻¹⁶ Ω m² along b, 75.7 at 5° from c and 188 at 5° from the normal to the bc plane, with a harmonic mean of 92.0.", "In this method it has few carriers, whose number rests on a slight overlap of the bands, so these figures are only rough."]}, "run_times": {"this_property": ["r²SCAN+rVV10 single point with band energies, 5 runs (12 atoms, 120 k-points): from 41 s (bands at 60 k-points) to 2.2 min (bands at 320 k-points) on 16 vCPUs (Intel Xeon), summing to 7.6 min.", "BoltzTraP2, band interpolation and Boltzmann transport, 3 runs (12 atoms, 5 bands): from 2 s (60 irreducible k-points) to 4 s (391 irreducible k-points) on 4 vCPUs (Intel Xeon), summing to 8 s.", "Together these used 2.0 vCPU-hours."]}}